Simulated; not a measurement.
{"film": "amorphous InGaZnO₄", "defect": "one H in an oxygen vacancy", "series": "Single H atoms in oxygen vacancies in amorphous InGaZnO₄, from site to site", "method": "Plane-wave PAW DFT in our DFT code, at the one k-point (¼, ¼, ¼) and at the film's own fixed lattice. r²SCAN found the structures, with the middle of a smooth cutoff at 330 eV in the searches and then at 540 eV. HSE06, DD-PBE0 and HISS are single points at those structures, at 510 eV. DD-PBE0 has 1/ε∞ = 0.276 of exact exchange, by the film's calculated ε∞, and HISS is a double range-separated hybrid. An even number of electrons was relaxed without spin, and then tested for a lower magnetic state in r²SCAN, but in the hybrids only at saddles with a narrow gap. \"HSE06, relaxed\" is no single point, but has each structure converged again in HSE06. At each charge DFT relaxed starting structures about the site, and for a full shell that stayed there a learned potential proposed more. The lowest form at the site was taken, which needn't be the lowest in the cell. Where hops were searched, it then settled, step by step, into any lower minimum that it reaches with its electrons kept, either over less than 0.2 eV or, if that minimum is no hop away, by a way no higher than its lowest hop. Values are for the settled form unless they say otherwise. Only forms with the H on metal were searched, and a hydroxyl beside trapped electrons may lie lower. Further electrons count as the defect's if a metal within 4.2 Å of the H has a good share of them, so their trap may be a new bond beside it. Some starts at −1 moved metals or an O by 1 to 3 Å to make room for one, and how fast such a form arises is unknown. The learned potential followed up only the first round of those starts, and only where that gave a new or lower form. A hop moves an O or H by over 1.5 Å to another site, or changes what an H is bonded to. It keeps any trapped electrons at every minimum and saddle on its way, and in r²SCAN has a barrier back of at least 0.15 eV. Its barrier is r²SCAN's highest saddle over the start, with no zero-point energy or correction for images. Where it has several, those within 0.1 eV of that one were tested too, and some lower ones, as where its prefactor is large. Its rate adds the waiting time over any of them that lengthens the wait by a quarter or more in some method. An untested one may still be the slowest. A rate is along that one way, and counts no time in any minimum but the start. A hop's end may fall further. A single hop may be undone, so these aren't the activation energies of diffusion. Climbing-image nudged elastic bands (NEBs) ran towards the likeliest neighbouring minima. A saddle was sought at each hump, and any that converged was relaxed down both sides, until saddles, or NEBs with no hump, joined the two ends, or a few rounds had run. The lowest hops found are given, with each sort of end in turn. Rates are from harmonic transition-state theory with quantum modes and no thermal expansion, times Skodje and Truhlar's tunnelling factor for a parabolic barrier. A prefactor is one saddle's rate divided by exp(−barrier/kT), so it includes the zero-point energy, which the barrier leaves out. Every method's rate has r²SCAN's prefactor, in which any other mode within 15 cm⁻¹ of zero counts as 15. The modes are the whole cell's, at the lower cutoff. Structures and charges are r²SCAN's. In, Ga and Zn count as bonded to O within 2.65, 2.35 and 2.5 Å, and to H within 2.45, 2.2 and 2.25. A bond to O is broken or made if it passes that by 0.15 Å on both sides. Coordinates are in Å from the O, the vacant site, the H or the middle of two H.", "film's_making": "The film is modelled by 8 cubic, periodic and stoichiometric cells of 168 atoms, with no surface and no hydrogen of their own. A learned potential cooled each from a melt, at 10 K/ps from 1,900 to 700 K, at no pressure. r²SCAN relaxed the cells to zero pressure, though a cube keeps a shear stress of about 1 GPa, and aged them: it put a vacancy (neutral, and +2) or a proton at each O, or a hydride beside each metal atom, relaxed, undid that and relaxed again, and kept any form that was over 0.04 eV lower with no O–O or metal–metal bond. A wider search can still find lower ones. A sputtered or ALD film isn't made so, and its structure may differ.", "known_errors": "At 34 sites r²SCAN's search was repeated with twice the effort and another seed. Of their 50 lowest barriers, 37 stayed within 0.05 eV. The rest moved by a median of 24%, and three several-fold, mostly as the defect began in another form. At the full cutoff and with opposite finite differences, 12 hops' r²SCAN prefactors moved by 0.08 of a decade (root mean square; 20%), but the harmonic approximation itself wasn't tested. Converged again in cells eight times as large, in r²SCAN at the lower cutoff, 61 barriers moved by 0.10 eV (root mean square; 12% of their mean), and most where the defect rearranges the film widely. Nine more had saddles whose filled level lay over r²SCAN's conduction edge or within 0.3 eV of it, and at least four of those ionised. Even with their electrons kept at the defect, the nine fell by 25% on average (17% in HSE06 at those structures), and two by over 75%. At the same structures, 31 r²SCAN barriers differed in VASP by 0.05 eV (root mean square; 6%). Against the RPA at the same structures, 36 barriers of defects with H were on average 12% lower in r²SCAN, and 7 to 8% in HSE06 and DD-PBE0, while HISS's scattered by 12%. For 24 of bare vacancies, the root mean square difference was 5% in HSE06 and DD-PBE0, 10% in r²SCAN and 14% in HISS.", "lab_check": "We found no measured barrier or rate that is known to be this defect's, so these values are unchecked. Models of films' anneals and transistors' drift that were built on like calculations have missed their tests against measurements.", "cell": {"atoms": "In24 Ga24 Zn24 O96", "side_Å": 12.96, "film's_density_g/cm³": 5.84}, "site": "cell 4, site 92 (In3Zn), an O that was chosen at random, apart from its cell's others", "charges": [{"charge": "+1", "start": {"vacant_O_site_in_the_perfect_film": {"its_metals_(and_how_many_O_each_has)": "Zn at 1.91 Å (4 O), In at 2.09 Å (5 O), In at 2.18 Å (6 O), In at 2.27 Å (6 O)", "Bader_charge_e": -1.29, "electron's_potential_energy_over_the_mean_at_O_eV": -0.29}, "hydrogen_is": "H on metal", "hydrogen": [{"nearest_O_Å": 2.693, "its_metals": "Zn at 1.66 Å (3 O), In at 2.00 Å (4 O)", "Bader_charge_e": -0.47}]}, "search": "36 relaxations at neighbouring places, 18 NEBs and 22 saddles", "hops": [{"hop": "from H on metal to a hydroxyl", "saddles_on_the_way": 1, "H_moves_Å": [2.82], "film's_change": {"furthest_move": "In by 0.50 Å"}, "saddle": {"its_unstable_mode_moves_most": "H", "hydrogen": [{"nearest_O_Å": 1.512, "its_metals": "Zn at 1.79 Å (3 O), In at 2.37 Å (5 O)", "Bader_charge_e": -0.04}], "atoms_within_3.5_Å_of_the_moving_H_xyz": "H 0.00 0.00 0.00; O 1.24 0.77 -0.38; Zn -1.46 -0.67 0.77; In 2.03 -1.14 -0.41; In -1.52 -1.91 -1.88; O -2.92 -0.75 -0.68; In 1.50 2.71 0.37; O -2.39 0.24 2.20; O -0.49 2.96 1.31; O 1.22 -3.06 -0.39; Zn -1.10 1.70 2.63; O 2.06 -0.91 -2.54", "imaginary_wavenumber_cm⁻¹": 1138}, "end": {"hydrogen_is": "a hydroxyl", "hydrogen": [{"nearest_O_Å": 0.972, "next_O_Å": 2.58, "between_those_O_Å": 2.94, "nearest_O's_metals": "In at 2.17 Å (5 O), In at 2.23 Å (4 O), In at 2.45 Å (6 O)", "Bader_charge_e": 0.57}], "trapped_electrons": {"of_the_highest_filled_level": "In with 4 O has 17% (and gains 0.69 e), Zn with 3 O has 15% (and gains 0.40 e)", "closest_of_those_metals": "In–Zn at 2.90 Å, against 3.77 in the perfect film"}}, "end_over_the_start_eV": {"r²SCAN": -0.62, "HSE06": -0.71, "DD-PBE0": -0.68, "HISS": -0.53, "HSE06, relaxed": -0.71}, "barrier_eV": {"r²SCAN": 1.24, "HSE06": 1.33, "DD-PBE0": 1.39, "HISS": 1.61, "HSE06, relaxed": 1.33}, "barrier's_range_across_methods": {"eV": 0.37, "percent_of_their_mean": 27}, "zero-point_change_eV": -0.09, "rates": {"100 °C": {"prefactor_THz": 220.0, "log10_of_the_rate_per_second": {"r²SCAN": -2.4, "HSE06": -3.7, "DD-PBE0": -4.4, "HISS": -7.4, "HSE06, relaxed": -3.7}, "range_in_decades": 5.0, "H's_rate_over_D's": 3.2}, "250 °C": {"prefactor_THz": 79.0, "log10_of_the_rate_per_second": {"r²SCAN": 1.9, "HSE06": 1.1, "DD-PBE0": 0.6, "HISS": -1.6, "HSE06, relaxed": 1.1}, "range_in_decades": 3.6, "H's_rate_over_D's": 2.1}, "400 °C": {"prefactor_THz": 53.0, "log10_of_the_rate_per_second": {"r²SCAN": 4.4, "HSE06": 3.7, "DD-PBE0": 3.4, "HISS": 1.6, "HSE06, relaxed": 3.7}, "range_in_decades": 2.8, "H's_rate_over_D's": 1.8}}}, {"hop": "from H on metal to a hydroxyl", "saddles_on_the_way": 1, "H_moves_Å": [3.22], "film's_change": {"furthest_move": "In by 0.56 Å", "move_over_0.5_Å": "1 In"}, "saddle": {"its_unstable_mode_moves_most": "H", "hydrogen": [{"nearest_O_Å": 1.551, "its_metals": "Zn at 1.97 Å (3 O), In at 2.17 Å (4 O), In at 2.36 Å (5 O)", "Bader_charge_e": -0.06}], "atoms_within_3.5_Å_of_the_moving_H_xyz": "H 0.00 0.00 0.00; O 0.60 -1.11 0.91; Zn -1.77 0.58 -0.64; In 1.08 0.62 -1.78; In -0.46 -2.22 -0.68; O -2.17 -1.19 0.34; O 1.01 -1.61 -2.02; O 2.76 0.72 -0.37; In 2.71 -0.69 1.19; O -2.71 1.68 0.61; O 0.14 2.74 1.97", "imaginary_wavenumber_cm⁻¹": 1288}, "end": {"hydrogen_is": "a hydroxyl", "hydrogen": [{"nearest_O_Å": 0.973, "next_O_Å": 2.34, "between_those_O_Å": 3.17, "nearest_O's_metals": "In at 2.24 Å (5 O), In at 2.28 Å (5 O), In at 2.31 Å (5 O)", "Bader_charge_e": 0.59}], "trapped_electrons": {"of_the_highest_filled_level": "In with 4 O has 16% (and gains 0.68 e), Zn with 3 O has 15% (and gains 0.43 e)", "closest_of_those_metals": "In–Zn at 2.86 Å, against 3.77 in the perfect film"}}, "end_over_the_start_eV": {"r²SCAN": -0.58, "HSE06": -0.63, "DD-PBE0": -0.6, "HISS": -0.44, "HSE06, relaxed": -0.64}, "barrier_eV": {"r²SCAN": 1.39, "HSE06": 1.49, "DD-PBE0": 1.55, "HISS": 1.83, "HSE06, relaxed": 1.48}, "barrier's_range_across_methods": {"eV": 0.44, "percent_of_their_mean": 29}, "zero-point_change_eV": -0.09, "rates": {"100 °C": {"prefactor_THz": 700.0, "log10_of_the_rate_per_second": {"r²SCAN": -3.9, "HSE06": -5.3, "DD-PBE0": -6.1, "HISS": -9.9, "HSE06, relaxed": -5.1}, "range_in_decades": 6.0, "H's_rate_over_D's": 3.8}, "250 °C": {"prefactor_THz": 200.0, "log10_of_the_rate_per_second": {"r²SCAN": 0.9, "HSE06": 0.0, "DD-PBE0": -0.6, "HISS": -3.3, "HSE06, relaxed": 0.0}, "range_in_decades": 4.3, "H's_rate_over_D's": 2.1}, "400 °C": {"prefactor_THz": 130.0, "log10_of_the_rate_per_second": {"r²SCAN": 3.7, "HSE06": 3.0, "DD-PBE0": 2.5, "HISS": 0.4, "HSE06, relaxed": 3.0}, "range_in_decades": 3.3, "H's_rate_over_D's": 1.8}}}, {"hop": "H moves among the metals", "saddles_on_the_way": 1, "H_moves_Å": [3.07], "film's_change": {"furthest_move": "O by 2.12 Å", "move_over_0.5_Å": "1 O and 1 Zn", "bonds_broken": "1 In–O and 1 Zn–O", "bonds_made": "1 In–O and 2 Zn–O"}, "saddle": {"its_unstable_mode_moves_most": "H", "hydrogen": [{"nearest_O_Å": 2.167, "its_metals": "Ga at 2.02 Å (5 O), In at 2.05 Å (5 O), In at 2.14 Å (4 O)", "Bader_charge_e": -0.48}], "atoms_within_3.5_Å_of_the_moving_H_xyz": "H 0.00 0.00 0.00; Ga -0.28 -1.23 1.58; In -1.78 1.01 0.07; In 1.28 0.64 -1.59; O 0.31 2.12 -0.33; Ga -0.08 -1.97 -1.06; O -1.53 -1.74 0.10; Zn 0.91 1.64 1.38; O 1.13 -2.06 0.38; O -0.24 -0.62 -2.31; O 1.11 -0.07 2.29; O -1.49 0.21 2.20; O -2.62 0.90 -1.85; In 2.83 -1.17 1.61", "imaginary_wavenumber_cm⁻¹": 233}, "end": {"hydrogen_is": "H on metal", "hydrogen": [{"nearest_O_Å": 2.518, "its_metals": "Zn at 1.77 Å (3 O), In at 1.83 Å (4 O)", "Bader_charge_e": -0.45}]}, "end_over_the_start_eV": {"r²SCAN": 0.91, "HSE06": 0.87, "DD-PBE0": 0.87, "HISS": 0.91, "HSE06, relaxed": 0.87}, "barrier_eV": {"r²SCAN": 2.57, "HSE06": 2.56, "DD-PBE0": 2.58, "HISS": 2.76, "HSE06, relaxed": 2.56}, "barrier's_range_across_methods": {"eV": 0.2, "percent_of_their_mean": 8}, "zero-point_change_eV": -0.02, "rates": {"100 °C": {"prefactor_THz": 9.5, "log10_of_the_rate_per_second": {"r²SCAN": -21.7, "HSE06": -21.6, "DD-PBE0": -21.9, "HISS": -24.3, "HSE06, relaxed": -21.6}, "range_in_decades": 2.7, "H's_rate_over_D's": 1.1}, "250 °C": {"prefactor_THz": 9.1, "log10_of_the_rate_per_second": {"r²SCAN": -11.8, "HSE06": -11.7, "DD-PBE0": -11.9, "HISS": -13.7, "HSE06, relaxed": -11.7}, "range_in_decades": 2.0, "H's_rate_over_D's": 1.1}, "400 °C": {"prefactor_THz": 8.8, "log10_of_the_rate_per_second": {"r²SCAN": -6.3, "HSE06": -6.2, "DD-PBE0": -6.4, "HISS": -7.7, "HSE06, relaxed": -6.2}, "range_in_decades": 1.5, "H's_rate_over_D's": 1.1}}}]}], "note_on_the_runs": "A run of rough relaxations has up to four, with the time of all and the steps of the longest.", "run_times": ["rough r²SCAN relaxations of a search, in our DFT code, 9 runs (168 atoms): 247 to 433 s each on 8 vCPUs (AMD EPYC).", "rough r²SCAN bands, with their saddles and descents, in our DFT code, 18 runs (168 atoms): 543 to 1,573 s each on 8 vCPUs (AMD EPYC).", "r²SCAN saddle search and single point, in our DFT code, 3 runs (168 atoms): 263 to 379 s each on 8 vCPUs (AMD EPYC).", "single points in HSE06, DD-PBE0, HISS, with the search for lower states, in our DFT code (168 atoms): 52 s on one H100.", "HSE06 saddle search and single point, in our DFT code, 3 runs (168 atoms): 28 to 68 s each on one H200.", "r²SCAN relaxation and single point, in our DFT code, 3 runs (168 atoms): 244 to 268 s each on 8 vCPUs (AMD EPYC).", "single points in HSE06, DD-PBE0, HISS, with the search for lower states, in our DFT code, 5 runs (168 atoms): 39 to 61 s each on one H200.", "HSE06 relaxation and single point, in our DFT code, 3 runs (168 atoms): 20 to 25 s each on one H200.", "the whole cell's rough r²SCAN force constants, by finite differences, in our DFT code, 3 runs (168 atoms): 197 to 203 s each on one H100.", "the whole cell's rough r²SCAN force constants, by finite differences, in our DFT code (168 atoms): 174 s on one H200."]}